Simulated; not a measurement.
{"formula": "SrVOF5", "space_group": "Pbcm", "property": "phonon spectrum", "method": {"name": "harmonic phonons by finite displacements in r²SCAN", "program": "Our DFT code for the forces and phonopy 4.13 for the interpolation, with our own scripts for the force constants and sums", "known_error": "In our tests of r²SCAN, 11 of 136 crystals with a measured structure had an imaginary mode, and in 7 crystals whose lowest mode was at 20i to 73i cm⁻¹, VASP's lay within 9 cm⁻¹ of it."}, "notes": ["The force constants are from frozen waves at 8 distinct wavevectors, on a superlattice that is at least 9 Å across.", "The LO–TO splitting is from Born charges and ε∞ found by perturbation theory in our DFT code with r²SCAN.", "The optical frequencies at Γ are without the shift of the longitudinal modes.", "The zone's boundary is listed only where a wave doubles the cell.", "The dispersion's lines are in the reciprocal axes of the conventional cell, and run from Γ up to the wave that doubles the primitive cell. A point with * is interpolated, which is least sure for the lowest branches, and can make a real mode imaginary. At ζ = 0 the longitudinal modes have their shift for that direction. On a superlattice under 10 Å across, a low mode with * can be off by half or more, as one was in our test of HfVGe. Only the lowest and the highest modes are listed, and … stands for the rest.", "A negative frequency is an imaginary one.", "Wavevectors q are in the reciprocal axes of the conventional cell.", "The remaining notes are on the crystal's structure and ground state.", "In our tests on thirteen oxides of pentavalent V, the gap in r²SCAN was from 13% narrower than the measured one to 30% wider, and more often wider."], "caution": "Some of these results are doubtful; see the notes after them.", "values": {"has_imaginary_modes": true, "most_imaginary_frequency_cm-1": -35, "most_imaginary_at": "q = (1/2, 0, 0)", "highest_frequency_cm-1": 1101, "optical_frequencies_at_gamma_cm-1": [22, 28, 43, 48, 63, 66, 67, 72, 72, 81, 83, 84, 87, 93, 94, 99, 101, 102, 106, 111, 116, 120, 121, 131, 131, 137, 145, 148, 166, 167, 174, 177, 178, 198, 199, 206, 206, 218, 218, 230, 233, 257, 259, 260, 260, 275, 276, 277, 278, 284, 285, 297, 303, 308, 311, 313, 313, 319, 323, 335, 340, 341, 342, 344, 344, 353, 355, 357, 357, 358, 363, 385, 386, 459, 463, 495, 506, 551, 556, 574, 579, 585, 597, 602, 605, 607, 615, 645, 687, 1062, 1063, 1073, 1082], "highest_longitudinal_frequency_at_gamma_cm-1": 1101, "frequencies_at_zone_boundary_cm-1": {"q = (1/2, 0, 0)": [-35, 35, 36, 52, 53, 66, 68, 74, 77, 78, 79, 86, 88, 89, 97, 99, 102, 103, 105, 107, 109, 117, 126, 126, 128, 131, 136, 142, 144, 145, 146, 156, 164, 165, 165, 168, 173, 180, 181, 194, 212, 218, 229, 239, 244, 247, 247, 254, 272, 280, 281, 295, 295, 301, 301, 304, 311, 313, 325, 329, 329, 329, 333, 337, 342, 343, 344, 345, 345, 349, 352, 361, 365, 366, 393, 396, 451, 474, 477, 524, 553, 566, 571, 575, 576, 598, 603, 615, 618, 618, 622, 648, 1069, 1072, 1080, 1091], "q = (0, 0, 1/2)": [8, 8, 28, 28, 50, 50, 53, 53, 69, 69, 73, 73, 89, 89, 92, 92, 95, 95, 105, 105, 111, 111, 116, 116, 126, 126, 127, 127, 133, 133, 149, 149, 164, 164, 190, 190, 197, 197, 205, 205, 226, 226, 227, 227, 257, 257, 257, 257, 279, 279, 279, 279, 285, 285, 298, 298, 307, 307, 309, 309, 328, 328, 336, 336, 342, 342, 344, 344, 354, 354, 357, 357, 377, 377, 384, 384, 475, 475, 487, 487, 567, 567, 569, 569, 601, 601, 608, 608, 634, 634, 685, 685, 1062, 1062, 1077, 1077], "q = (1/2, 1/2, 0)": [19, 19, 47, 47, 53, 53, 70, 70, 79, 79, 82, 82, 86, 86, 98, 98, 102, 102, 114, 114, 116, 116, 124, 124, 130, 130, 134, 134, 141, 141, 151, 151, 166, 166, 167, 167, 178, 178, 186, 186, 214, 214, 235, 235, 245, 245, 251, 251, 275, 275, 291, 291, 295, 295, 304, 304, 317, 317, 320, 320, 326, 326, 335, 335, 344, 344, 344, 344, 349, 349, 354, 354, 365, 365, 394, 394, 461, 461, 497, 497, 553, 553, 583, 583, 605, 605, 606, 606, 613, 613, 629, 629, 1075, 1075, 1082, 1082], "q = (0, 1/2, 0)": [21, 21, 27, 27, 47, 47, 62, 62, 62, 62, 81, 81, 82, 82, 86, 86, 91, 91, 94, 94, 98, 98, 108, 108, 125, 125, 129, 129, 156, 156, 158, 158, 176, 176, 177, 177, 198, 198, 210, 210, 218, 218, 232, 232, 258, 258, 260, 260, 275, 275, 277, 277, 295, 295, 305, 305, 307, 307, 316, 316, 320, 320, 338, 338, 341, 341, 346, 346, 354, 354, 357, 357, 360, 360, 386, 386, 465, 465, 494, 494, 564, 564, 574, 574, 600, 600, 611, 611, 640, 640, 655, 655, 1068, 1068, 1081, 1081], "q = (0, 1/2, 1/2)": [23, 23, 23, 23, 50, 50, 50, 50, 64, 64, 64, 64, 88, 88, 88, 88, 100, 100, 100, 100, 120, 120, 120, 120, 130, 130, 130, 130, 140, 140, 140, 140, 176, 176, 176, 176, 198, 198, 198, 198, 227, 227, 227, 227, 258, 258, 258, 258, 277, 277, 277, 277, 294, 294, 294, 294, 309, 309, 309, 309, 332, 332, 332, 332, 343, 343, 343, 343, 355, 355, 355, 355, 380, 380, 380, 380, 484, 484, 484, 484, 565, 565, 565, 565, 607, 607, 607, 607, 653, 653, 653, 653, 1072, 1072, 1072, 1072], "q = (1/2, 1/2, 1/2)": [43, 43, 43, 43, 61, 61, 61, 61, 87, 87, 87, 87, 95, 95, 95, 95, 104, 104, 104, 104, 121, 121, 121, 121, 132, 132, 132, 132, 148, 148, 148, 148, 160, 160, 160, 160, 181, 181, 181, 181, 226, 226, 226, 226, 246, 246, 246, 246, 283, 283, 283, 283, 298, 298, 298, 298, 317, 317, 317, 317, 336, 336, 336, 336, 341, 341, 341, 341, 348, 348, 348, 348, 385, 385, 385, 385, 478, 478, 478, 478, 566, 566, 566, 566, 607, 607, 607, 607, 622, 622, 622, 622, 1078, 1078, 1078, 1078], "q = (1/2, 0, 1/2)": [49, 49, 53, 53, 55, 55, 65, 65, 76, 76, 78, 78, 93, 93, 97, 97, 108, 108, 109, 109, 116, 116, 121, 121, 134, 134, 136, 136, 140, 140, 153, 153, 157, 157, 164, 164, 176, 176, 188, 188, 224, 224, 226, 226, 245, 245, 248, 248, 283, 283, 284, 284, 296, 296, 300, 300, 311, 311, 328, 328, 335, 335, 338, 338, 339, 339, 339, 339, 347, 347, 349, 349, 383, 383, 388, 388, 475, 475, 480, 480, 556, 556, 577, 577, 609, 609, 609, 609, 619, 619, 622, 622, 1070, 1070, 1085, 1085]}, "dispersion_cm-1": {"(ζ, 0, 0)": {"ζ = 0": [0, 0, 0, 22, 27, 43, 48, 63, 66, 67, 72, 72, 81, 83, 84, 93, 94, "…", 687, 1062, 1063, 1073, 1101], "ζ = 1/4*": [-24, 25, 29, 31, 54, 61, 64, 68, 69, 81, 84, 86, 86, 87, 92, "…", 665, 1065, 1068, 1077, 1096], "ζ = 1/2": [-35, 35, 36, 52, 53, 66, 68, 74, 77, 78, 79, 86, 88, 89, 97, "…", 648, 1069, 1072, 1080, 1091]}, "(0, ζ, 0)": {"ζ = 0": [0, 0, 0, 22, 27, 43, 51, 63, 66, 67, 72, 72, 81, 83, 84, 87, 93, "…", 687, 1062, 1073, 1080, 1082], "ζ = 1/4*": [13, 16, 26, 30, 33, 45, 47, 62, 69, 70, 71, 78, 81, 82, 83, "…", 678, 1064, 1072, 1081, 1082], "ζ = 1/2": [21, 21, 27, 27, 47, 47, 62, 62, 62, 62, 81, 81, 82, 82, 86, 86, 91, 91, 94, 94, 98, 98, 108, 108, 125, 125, 129, 129, 156, 156, "…", 611, 611, 640, 640, 655, 655, 1068, 1068, 1081, 1081]}, "(0, 0, ζ)": {"ζ = 0": [0, 0, 0, 27, 43, 48, 50, 63, 66, 67, 72, 72, 81, 83, 84, 87, 93, "…", 687, 1062, 1063, 1073, 1082], "ζ = 1/4*": [-9, 21, 31, 32, 43, 44, 56, 57, 65, 66, 73, 75, 77, 84, 86, "…", 687, 1062, 1062, 1074, 1080], "ζ = 1/2": [8, 8, 28, 28, 50, 50, 53, 53, 69, 69, 73, 73, 89, 89, 92, 92, 95, 95, 105, 105, 111, 111, 116, 116, 126, 126, 127, 127, 133, 133, "…", 608, 608, 634, 634, 685, 685, 1062, 1062, 1077, 1077]}}, "density_of_states": {"bin_width_cm-1": 100, "percent_of_modes": [18, 23, 16, 22, 4, 5, 7, 0, 0, 0, 4], "percent_imaginary": 0.3}, "mean_frequency_cm-1": null, "zero_point_energy_meV_per_atom": null, "vibrational_entropy_J_per_K_mol_atoms": null, "isochoric_heat_capacity_J_per_K_mol_atoms": null}, "structure": {"cell": {"a": 4.754, "b": 9.703, "c": 9.34}, "sites": [["Sr", "4c", 0.0039, 0.25, 0], ["V", "4d", 0.3953, 0.5487, 0.25], ["O", "4d", 0.3532, 0.9441, 0.25], ["F", "4d", 0.0515, 0.6883, 0.25], ["F", "8e", 0.1778, 0.0315, 0.6105], ["F", "8e", 0.5132, 0.6694, 0.1108]], "relaxed_in": "r²SCAN", "starting_structure": "a guess, made by putting other elements into another crystal's structure, and relaxing or resizing it with learned potentials"}, "ground_state": {"method": "r²SCAN", "program": "our DFT code", "energy_above_hull_meV_per_atom": 0, "magnetic_order": "none"}, "notes_on_the_results": {"notes": ["There are imaginary modes at 1 of the 8 wavevectors that were calculated. The lowest calculated mode is 35i cm⁻¹ at q = (1/2, 0, 0). It has 45% of its kinetic energy on F, 36% on O and 15% on V. O moves furthest. So the crystal would distort at 0 K, unless zero-point motion prevents it. Heat can make such a structure stable, which harmonic phonons can't show.", "The sums over the modes don't count as values, since they need every mode to be real. With every imaginary mode, which is 0.3% of all, taken as a real one of the same size, the sums over the zone give a mean frequency of 302 cm⁻¹, a zero-point energy of 56.2 meV per atom, and at 298 K an entropy of 26.0 and a heat capacity of 20.3 J/(K·mol of atoms). The lowest gap in the spectrum runs from 263 to 271 cm⁻¹."]}, "run_times": {"this_property": ["Our DFT code, r²SCAN single point (32 atoms, 32 k-points): 34 s on 4 vCPUs (AMD EPYC).", "Our DFT code, r²SCAN single point, 118 runs: from 8 s (32 atoms, 32 k-points) to 35 s (64 atoms, 16 k-points) on 16 vCPUs (AMD EPYC), summing to 44 min.", "Our DFT code, r²SCAN DFPT permittivity and Born charges with their ground state (32 atoms, 24 k-points, further k-points of its own for the field's response): 39 s on 16 vCPUs (AMD EPYC).", "phonopy, phonon spectrum and thermal properties from given force constants (32 atoms): 22 s on 4 vCPUs (Intel Xeon).", "phonopy, phonon density of states from given force constants (32 atoms): 3 s on 4 vCPUs (Intel Xeon).", "phonopy, phonon dispersion from given force constants (32 atoms): 2 s on 4 vCPUs (Intel Xeon).", "Together these used 12 vCPU-hours."]}}